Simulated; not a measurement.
{"material": "P2₁/c La₂SiO₅(100) on Fm-3m Mg₂Ge(111)", "family": "junctions of semiconductors and insulators", "design": {"substrate": "Mg2Ge", "film": "La2SiO5", "fit": 1}, "method": "One abrupt interface between two stoichiometric slabs in vacuum, at 0 K, with the film strained to the substrate. Indices are on the axes of each space group's standard setting. Each crystal was relaxed beforehand in r²SCAN+rVV10 in VASP. The learned potential PET-MAD ranked its faces and endings, and with D3 chose the arrangement, and but for magnetic metals and some other magnets set the film's thinning and inner displacements and each slab's far face, which DFT holds as they are. r²SCAN+rVV10 in our DFT code (PAW, 480 eV, dipole correction) relaxed up to 6 Å on each side of the interface, and the same atoms of each slab alone, for up to three pairs of endings. The values are those of the pair with the highest work of separation less the cost of its two cuts, which is the potential's less what the bare slabs gain in DFT. Band edges are those of the unstrained bulk crystals in HSE06, plus any spin–orbit shift from r²SCAN in VASP, lined up by the atoms' potentials in each slab's middle, and followed to the interface along any field there.", "check_against_measurements": {"summary": "The valence offsets were compared with published measurements on 103 pairs, whatever face was measured, and the conduction offsets on 40, many of them derived from measured gaps. They were 0.91 and 0.93 eV off (root mean square). Half of the valence offsets were within 0.38 eV, but 19 missed by over 1 eV, and the worst by 3.9 eV. Sorted afterwards, those with a face that is said to be made neutral by a partly filled plane, or with a warning of a field, did no better than predicting no change, and those with a gap of over 6 eV were about 1.2 eV off. The work and the dipole are unchecked. About a fifth of the library was added after this comparison: most of its magnets, ordered alloys and semimetals, every crystal of over 24 atoms, and those with Pr, Nd or a noble gas.", "properties": {"valence offset": {"bar": "missed, with a mean error in a change of 0.92 eV, against a bar of 0.35 and 1.76 for predicting no change", "least_change_taken_as_resolved": "0.95 eV"}, "conduction offset": {"bar": "missed, with a mean error in a change of 0.70 eV, against a bar of 0.35 and 1.42 for predicting no change", "least_change_taken_as_resolved": "0.95 eV"}}}, "known_limit": "Our DFT code often warns that a k-mesh, which is shifted off Γ, lacks the crystal's symmetry. For 107 bulk crystals with that warning, the HSE06 gaps were within 0.1 eV of VASP's. Its effect on the slabs is untested.", "warnings": ["Only those faces of La₂SiO₅ that have small cells were tried, so it may have one of lower energy.", "Nothing tests how far the two crystals would react in time, or whether this interface could be grown. Other faces, endings or oxygen contents can give very different values."], "caution": "Some of these results are doubtful; see the notes after them.", "substrate": {"formula": "Mg2Ge", "space_group": "Fm-3m", "lattice_lengths_A": [6.343, 6.343, 6.343], "face": "(111)", "cells_in_the_ending": 1, "outer_planes_before_relaxing": "Mg, Ge at 0.9 Å, Mg at 1.8 Å", "on_the_relaxed_bare_face": "each element's outermost atom lies at a depth of 0.0 Å for Mg and 0.7 Å for Ge", "hse06_gap_eV": 0.42, "r2scan_rvv10_gap_without_spin_orbit_coupling_eV": 0.39, "spin_orbit_coupling_included": true, "bare_ionisation_energy_eV": 3.28, "bare_electron_affinity_eV": 2.86}, "film": {"formula": "La2SiO5", "space_group": "P2_1/c", "lattice_lengths_A": [9.279, 7.502, 7.012], "face": "(100)", "cells_in_the_ending": 1, "outer_planes_before_relaxing": "La₂O₂, O₂ at 0.4 Å, Si₂O₂ at 1.0 Å, O₄ at 2.6 Å", "on_the_relaxed_bare_face": "each element's outermost atom lies at a depth of 0.0 Å for O, 0.2 Å for La and 0.8 Å for Si", "note": "The lattice lengths are the unstrained crystal's, and the bare levels the strained film's.", "hse06_gap_eV": 6.24, "r2scan_rvv10_gap_without_spin_orbit_coupling_eV": 5.07, "spin_orbit_coupling_included": true, "bare_ionisation_energy_eV": 5.93, "bare_electron_affinity_eV": -0.31}, "fit": "2 cells of La₂SiO₅(100) on 6 of Mg₂Ge(111), with [010] along [1-21], in 104.5 Å² and 318 atoms; the film is strained by +3.5% and −4.1% in the plane and +0.7% along its normal", "values": {"valence_offset_eV": -4.27, "conduction_offset_eV": 1.55, "work_of_separation_J_per_m2": 1.13, "shortest_distance_across_A": 1.95, "interface_dipole_eV": -1.62, "alignment": "straddling (type I), with the lower conduction edge in Mg₂Ge and the higher valence edge in Mg₂Ge"}, "standard_errors": {}, "definitions": {"valence_offset_eV": "The film's valence edge less the substrate's.", "conduction_offset_eV": "The film's conduction edge less the substrate's.", "work_of_separation_J_per_m2": "The energy to part the interface into two relaxed slabs, with the film still strained.", "shortest_distance_across_A": "The shortest distance between an atom of the substrate and one of the film.", "interface_dipole_eV": "How far joining raises the film's levels against the substrate's, from where a common vacuum level puts them."}, "search": ["the learned potential PET-MAD, with D3's dispersion, relaxed 32 placings, and has a work of separation of 1.20 J/m² for this one", "Mg₂Ge ends, before relaxing and in one cell of its face, in Mg, Ge at 0.9 Å, Mg at 1.8 Å", "La₂SiO₅ ends, before relaxing and in one cell of its face, in La₂O₂, O₂ at 0.4 Å, Si₂O₂ at 1.0 Å, O₄ at 2.6 Å"], "other_endings": [], "bonding": "shortest distance across 1.95 Å (O–Mg, the film's atom first); contacts within 1.17 times their covalent radii and 0.7 Å of both atoms' shortest: O–Mg 5.7 per nm² at 1.95–2.09 Å, La–Ge 4.8 per nm² at 3.08–3.82 Å, La–Mg 3.8 per nm² at 3.64–3.96 Å", "structure": {"cell_A": [[0.0, 7.768, 0.0], [-13.454, 0.0, 0.0], [0.0, 0.0, 64.0]], "symbols": "Mg Ge Mg Mg Ge Mg Mg Ge Mg Mg Ge Mg Mg Ge Mg Mg Ge Mg Mg Ge Mg Mg Ge Mg Mg Ge Mg Mg Ge Mg Mg Ge Mg Mg Ge Mg Mg Ge Mg Mg Ge Mg Mg Ge Mg Mg Ge Mg Mg Ge Mg Mg Ge Mg Mg Ge Mg Mg Ge Mg Mg Ge Mg Mg Ge Mg Mg Ge Mg Mg Ge Mg Mg Ge Mg Mg Ge Mg Mg Ge Mg Mg Ge Mg Mg Ge Mg Mg Ge Mg Mg Ge Mg Mg Ge Mg Mg Ge Mg Mg Ge Mg Mg Ge Mg Mg Ge Mg Mg Ge Mg Mg Ge Mg Mg Ge Mg Mg Ge Mg Mg Ge Mg Mg Ge Mg O O La La O O Si Si O O O O O O La La La La O O O O O O Si Si O O La La O O O O La La O O Si Si O O O O O O La La La La O O O O O O Si Si O O La La O O O O La La O O Si Si O O O O O O La La La La O O O O O O Si Si O O La La O O O O La La O O Si Si O O O O O O La La La La O O O O O O Si Si O O La La O O O O La La O O Si Si O O O O O O La La La La O O O O O O Si Si O O La La O O O O La La O O Si Si O O O O O O La La La La O O O O O O Si Si O O La La O O", "substrate_atoms": 126, "positions_from_the_learned_potential_A": [[-8.97, 2.59, 6.86], [-8.97, 7.77, 7.56], [-6.73, 1.3, 8.56], [-8.97, 7.77, 10.36], [-6.73, 1.29, 11.3], [-8.97, 2.59, 12.2], [-6.73, 1.29, 14.03], [-8.97, 2.59, 14.94], [-8.97, -0.0, 15.86], [-8.97, 2.59, 17.69], [-8.97, -0.0, 18.6], [-6.73, 1.29, 19.52], [-8.97, -0.0, 21.35], [-6.73, 1.29, 22.27], [-8.97, 2.59, 23.18], [-6.73, 1.29, 25.01], [-8.97, 2.58, 25.93], [-9.0, 7.76, 26.88], [-8.86, 2.49, 28.68], [-9.05, 7.74, 29.75], [-6.29, 1.89, 31.14], [-11.21, 6.47, 6.86], [-11.21, 3.88, 7.56], [-8.97, 5.18, 8.56], [-11.21, 3.88, 10.36], [-8.97, 5.18, 11.3], [-11.21, 6.47, 12.2], [-8.97, 5.18, 14.03], [-11.21, 6.47, 14.94], [-11.21, 3.88, 15.86], [-11.21, 6.47, 17.69], [-11.21, 3.88, 18.6], [-8.97, 5.18, 19.52], [-11.21, 3.88, 21.35], [-8.97, 5.18, 22.27], [-11.21, 6.47, 23.18], [-8.97, 5.18, 25.01], [-11.19, 6.46, 25.89], [-11.23, 3.86, 26.87], [-11.11, 6.5, 28.68], [-11.26, 3.87, 29.52], [-8.97, 4.94, 30.4], [-4.49, 2.59, 6.86], [-4.49, 7.77, 7.56], [-2.24, 1.3, 8.56], [-4.48, 7.77, 10.36], [-2.24, 1.29, 11.3], [-4.48, 2.59, 12.2], [-2.24, 1.29, 14.03], [-4.48, 2.59, 14.94], [-4.48, -0.0, 15.86], [-4.48, 2.59, 17.69], [-4.48, -0.0, 18.6], [-2.24, 1.29, 19.52], [-4.48, -0.0, 21.35], [-2.24, 1.29, 22.27], [-4.48, 2.59, 23.18], [-2.24, 1.29, 25.01], [-4.5, 2.59, 25.87], [-4.52, 7.76, 26.83], [-4.5, 2.43, 28.55], [-4.5, 0.06, 29.7], [-2.99, 2.09, 31.22], [-6.73, 6.47, 6.86], [-6.73, 3.88, 7.56], [-4.48, 5.18, 8.56], [-6.73, 3.88, 10.36], [-4.48, 5.18, 11.3], [-6.73, 6.47, 12.2], [-4.48, 5.18, 14.03], [-6.73, 6.47, 14.94], [-6.73, 3.88, 15.86], [-6.73, 6.47, 17.69], [-6.73, 3.88, 18.6], [-4.48, 5.18, 19.52], [-6.73, 3.88, 21.35], [-4.48, 5.18, 22.27], [-6.73, 6.47, 23.18], [-4.48, 5.18, 25.01], [-6.74, 6.49, 25.95], [-6.74, 3.92, 26.86], [-6.85, 6.76, 28.83], [-6.64, 3.99, 29.56], [-4.43, 5.3, 29.01], [-0.0, 2.59, 6.86], [-0.0, 7.77, 7.56], [-11.21, 1.3, 8.56], [-13.45, 7.77, 10.36], [-11.21, 1.29, 11.3], [-0.0, 2.59, 12.2], [-11.21, 1.29, 14.03], [0.0, 2.59, 14.94], [0.0, 0.0, 15.86], [0.0, 2.59, 17.69], [0.0, 0.0, 18.6], [-11.21, 1.29, 19.52], [0.0, 0.0, 21.35], [-11.21, 1.29, 22.27], [0.0, 2.59, 23.18], [-11.21, 1.29, 25.01], [-0.01, 2.57, 25.91], [-13.37, 7.73, 26.86], [-0.18, 2.39, 28.69], [-13.33, 7.73, 29.68], [-11.23, 1.46, 30.6], [-2.24, 6.47, 6.86], [-2.24, 3.88, 7.56], [-13.45, 5.18, 8.56], [-2.24, 3.88, 10.36], [-13.45, 5.18, 11.3], [-2.24, 6.47, 12.2], [-0.0, 5.18, 14.03], [-2.24, 6.47, 14.94], [-2.24, 3.88, 15.86], [-2.24, 6.47, 17.69], [-2.24, 3.88, 18.6], [-0.0, 5.18, 19.52], [-2.24, 3.88, 21.35], [0.0, 5.18, 22.27], [-2.24, 6.47, 23.18], [0.0, 5.18, 25.01], [-2.24, 6.5, 25.93], [-2.24, 3.92, 26.83], [-2.19, 7.09, 28.71], [-2.33, 3.94, 29.5], [-0.08, 5.16, 29.6], [-1.89, 6.27, 56.92], [-5.26, 5.84, 56.92], [-1.75, 0.85, 57.03], [-5.12, 3.49, 57.03], [-3.97, 0.58, 57.14], [-0.61, 3.77, 57.14], [-1.66, 4.77, 56.4], [-5.03, 7.35, 56.39], [-13.05, 0.6, 56.32], [-2.96, 3.75, 56.31], [-1.36, 4.96, 54.76], [-4.72, 7.15, 54.76], [-1.82, 1.17, 54.77], [-5.18, 3.17, 54.76], [-12.95, 1.2, 53.86], [-2.86, 3.15, 53.87], [-2.58, 6.96, 53.64], [-12.67, 5.16, 53.64], [-0.36, 7.03, 52.75], [-3.72, 5.09, 52.76], [-0.68, 3.07, 52.63], [-4.04, 1.28, 52.63], [-2.67, 7.42, 51.18], [-12.76, 4.7, 51.18], [-0.46, 3.53, 51.08], [-3.82, 0.82, 51.08], [-5.06, 7.72, 50.45], [-1.7, 4.4, 50.45], [-0.55, 6.76, 50.29], [-3.91, 5.36, 50.29], [-0.2, 2.28, 50.11], [-3.56, 2.07, 50.11], [-12.48, 5.95, 48.51], [-2.4, 6.17, 48.51], [-5.41, 1.48, 48.33], [-2.04, 2.87, 48.33], [-0.9, 0.51, 48.17], [-4.26, 3.84, 48.17], [-12.22, 4.7, 47.54], [-2.13, 7.42, 47.54], [-3.29, 0.81, 47.44], [-13.38, 3.54, 47.44], [-5.3, 5.14, 45.97], [-1.94, 6.98, 45.97], [-12.32, 1.23, 45.86], [-2.23, 3.12, 45.86], [-3.38, 1.2, 44.97], [-0.02, 3.15, 44.97], [-13.18, 7.03, 44.8], [-3.09, 5.09, 44.8], [-4.24, 7.01, 43.9], [-0.88, 5.12, 43.9], [-4.54, 3.09, 43.79], [-1.17, 1.26, 43.79], [-13.28, 7.42, 42.32], [-3.19, 4.7, 42.33], [-4.34, 3.53, 42.23], [-0.98, 0.82, 42.23], [-2.22, 7.72, 41.6], [-12.31, 4.4, 41.59], [-4.43, 6.76, 41.44], [-1.07, 5.36, 41.44], [-4.08, 2.28, 41.26], [-0.72, 2.07, 41.26], [-2.91, 5.95, 39.65], [-13.01, 6.17, 39.65], [-2.57, 1.48, 39.48], [-12.66, 2.87, 39.48], [-4.78, 0.51, 39.32], [-1.42, 3.84, 39.32], [-2.65, 4.7, 38.68], [-12.75, 7.42, 38.69], [-0.45, 0.81, 38.59], [-3.81, 3.54, 38.59], [-2.44, 5.14, 37.12], [-12.54, 6.96, 37.13], [-2.75, 1.26, 36.98], [-12.84, 3.1, 37.0], [-0.53, 1.21, 36.11], [-3.86, 3.18, 36.1], [-3.6, 7.05, 35.95], [-0.24, 5.06, 35.92], [-1.4, 6.96, 35.04], [-4.76, 5.17, 35.01], [-1.61, 3.18, 34.99], [-5.0, 1.26, 34.91], [-3.6, 7.47, 33.4], [-0.25, 4.52, 33.25], [-1.55, 3.5, 33.36], [-4.8, 0.81, 33.35], [-12.78, 7.34, 33.09], [-2.74, 4.57, 32.97], [-1.47, 6.87, 32.64], [-4.87, 5.31, 32.59], [-1.62, 2.08, 32.62], [-4.64, 2.12, 32.4], [-8.62, 6.27, 56.92], [-11.98, 5.84, 56.92], [-8.47, 0.85, 57.03], [-11.84, 3.49, 57.03], [-10.7, 0.58, 57.14], [-7.34, 3.77, 57.14], [-8.39, 4.77, 56.4], [-11.75, 7.35, 56.39], [-6.32, 0.6, 56.32], [-9.69, 3.75, 56.31], [-8.08, 4.96, 54.76], [-11.45, 7.15, 54.76], [-8.54, 1.17, 54.77], [-11.91, 3.17, 54.76], [-6.22, 1.2, 53.86], [-9.59, 3.15, 53.87], [-9.31, 6.96, 53.64], [-5.95, 5.16, 53.64], [-7.08, 7.03, 52.75], [-10.45, 5.09, 52.76], [-7.4, 3.07, 52.63], [-10.77, 1.28, 52.63], [-9.39, 7.42, 51.18], [-6.03, 4.7, 51.18], [-7.19, 3.53, 51.08], [-10.55, 0.82, 51.08], [-11.79, 7.72, 50.45], [-8.42, 4.4, 50.45], [-7.27, 6.76, 50.29], [-10.64, 5.36, 50.29], [-6.92, 2.28, 50.11], [-10.29, 2.07, 50.11], [-5.75, 5.95, 48.51], [-9.12, 6.17, 48.51], [-12.13, 1.48, 48.33], [-8.77, 2.87, 48.33], [-7.63, 0.51, 48.17], [-10.98, 3.84, 48.17], [-5.49, 4.7, 47.54], [-8.86, 7.42, 47.54], [-10.01, 0.81, 47.44], [-6.65, 3.54, 47.44], [-12.03, 5.14, 45.97], [-8.67, 6.98, 45.97], [-5.6, 1.23, 45.86], [-8.96, 3.12, 45.86], [-10.11, 1.2, 44.97], [-6.75, 3.15, 44.97], [-6.46, 7.03, 44.8], [-9.82, 5.09, 44.8], [-10.97, 7.01, 43.9], [-7.61, 5.12, 43.9], [-11.26, 3.09, 43.79], [-7.9, 1.26, 43.79], [-6.55, 7.42, 42.32], [-9.92, 4.7, 42.33], [-11.07, 3.53, 42.23], [-7.71, 0.82, 42.23], [-8.95, 7.72, 41.6], [-5.58, 4.4, 41.59], [-11.16, 6.76, 41.44], [-7.8, 5.36, 41.44], [-10.81, 2.28, 41.26], [-7.45, 2.07, 41.26], [-9.64, 5.95, 39.65], [-6.28, 6.17, 39.65], [-9.29, 1.48, 39.48], [-5.93, 2.87, 39.48], [-11.51, 0.51, 39.32], [-8.14, 3.84, 39.32], [-9.38, 4.7, 38.68], [-6.02, 7.42, 38.69], [-7.17, 0.81, 38.59], [-10.54, 3.54, 38.59], [-9.15, 5.13, 37.13], [-5.81, 7.0, 37.12], [-9.43, 1.23, 37.01], [-6.1, 3.16, 36.96], [-7.22, 1.27, 36.14], [-10.61, 3.09, 36.14], [-10.32, 7.0, 36.05], [-6.97, 5.11, 35.87], [-8.09, 7.09, 35.08], [-11.44, 5.03, 35.04], [-8.53, 3.25, 34.79], [-11.74, 1.14, 35.02], [-10.39, 7.26, 33.57], [-6.93, 4.7, 33.4], [-8.13, 3.58, 33.22], [-11.6, 0.62, 33.48], [-6.01, 7.64, 32.8], [-9.22, 4.52, 32.4], [-8.26, 7.39, 32.74], [-11.52, 5.11, 32.72], [-7.72, 2.15, 32.56], [-11.29, 1.84, 32.51]], "relaxed_positions_A": [[-8.97, 2.59, 6.86], [-8.97, 7.77, 7.56], [-6.73, 1.3, 8.56], [-8.97, 7.77, 10.36], [-6.73, 1.29, 11.3], [-8.97, 2.59, 12.2], [-6.73, 1.29, 14.03], [-8.97, 2.59, 14.94], [-8.97, 0.0, 15.86], [-8.97, 2.59, 17.69], [-8.97, 0.0, 18.6], [-6.73, 1.29, 19.52], [-8.97, 0.0, 21.35], [-6.73, 1.29, 22.27], [-8.97, 2.59, 23.18], [-6.73, 1.29, 25.01], [-8.96, 2.58, 25.95], [-9.0, 7.75, 26.88], [-8.88, 2.49, 28.7], [-9.06, 7.75, 29.79], [-6.3, 1.84, 31.16], [-11.21, 6.47, 6.86], [-11.21, 3.88, 7.56], [-8.97, 5.18, 8.56], [-11.21, 3.88, 10.36], [-8.97, 5.18, 11.3], [-11.21, 6.47, 12.2], [-8.97, 5.18, 14.03], [-11.21, 6.47, 14.94], [-11.21, 3.88, 15.86], [-11.21, 6.47, 17.69], [-11.21, 3.88, 18.6], [-8.97, 5.18, 19.52], [-11.21, 3.88, 21.35], [-8.97, 5.18, 22.27], [-11.21, 6.47, 23.18], [-8.97, 5.18, 25.01], [-11.19, 6.46, 25.9], [-11.24, 3.86, 26.86], [-11.12, 6.51, 28.68], [-11.26, 3.88, 29.54], [-8.97, 4.92, 30.41], [-4.49, 2.59, 6.86], [-4.49, 7.77, 7.56], [-2.24, 1.3, 8.56], [-4.48, 7.77, 10.36], [-2.24, 1.29, 11.3], [-4.48, 2.59, 12.2], [-2.24, 1.29, 14.03], [-4.48, 2.59, 14.94], [-4.48, 0.0, 15.86], [-4.48, 2.59, 17.69], [-4.48, 0.0, 18.6], [-2.24, 1.29, 19.52], [-4.48, 0.0, 21.35], [-2.24, 1.29, 22.27], [-4.48, 2.59, 23.18], [-2.24, 1.29, 25.01], [-4.5, 2.6, 25.9], [-4.51, 7.77, 26.83], [-4.5, 2.44, 28.58], [-4.49, 0.05, 29.75], [-2.99, 2.05, 31.21], [-6.73, 6.47, 6.86], [-6.73, 3.88, 7.56], [-4.48, 5.18, 8.56], [-6.73, 3.88, 10.36], [-4.48, 5.18, 11.3], [-6.73, 6.47, 12.2], [-4.48, 5.18, 14.03], [-6.73, 6.47, 14.94], [-6.73, 3.88, 15.86], [-6.73, 6.47, 17.69], [-6.73, 3.88, 18.6], [-4.48, 5.18, 19.52], [-6.73, 3.88, 21.35], [-4.48, 5.18, 22.27], [-6.73, 6.47, 23.18], [-4.48, 5.18, 25.01], [-6.73, 6.49, 25.99], [-6.75, 3.92, 26.88], [-6.85, 6.76, 28.88], [-6.62, 4.0, 29.62], [-4.43, 5.31, 28.95], [-0.0, 2.59, 6.86], [-0.0, 7.77, 7.56], [-11.21, 1.3, 8.56], [-13.45, 7.77, 10.36], [-11.21, 1.29, 11.3], [0.0, 2.59, 12.2], [-11.21, 1.29, 14.03], [0.0, 2.59, 14.94], [0.0, 0.0, 15.86], [0.0, 2.59, 17.69], [0.0, 0.0, 18.6], [-11.21, 1.29, 19.52], [0.0, 0.0, 21.35], [-11.21, 1.29, 22.27], [0.0, 2.59, 23.18], [-11.21, 1.29, 25.01], [-0.01, 2.57, 25.93], [-13.37, 7.72, 26.86], [-0.17, 2.39, 28.72], [-13.32, 7.73, 29.73], [-11.24, 1.48, 30.63], [-2.24, 6.47, 6.86], [-2.24, 3.88, 7.56], [-13.45, 5.18, 8.56], [-2.24, 3.88, 10.36], [-13.45, 5.18, 11.3], [-2.24, 6.47, 12.2], [0.0, 5.18, 14.03], [-2.24, 6.47, 14.94], [-2.24, 3.88, 15.86], [-2.24, 6.47, 17.69], [-2.24, 3.88, 18.6], [0.0, 5.18, 19.52], [-2.24, 3.88, 21.35], [0.0, 5.18, 22.27], [-2.24, 6.47, 23.18], [0.0, 5.18, 25.01], [-2.24, 6.5, 25.95], [-2.23, 3.92, 26.85], [-2.18, 7.09, 28.73], [-2.34, 3.96, 29.54], [-0.08, 5.16, 29.59], [-1.89, 6.27, 56.94], [-5.26, 5.83, 56.93], [-1.75, 0.84, 57.05], [-5.11, 3.49, 57.04], [-3.97, 0.57, 57.16], [-0.61, 3.76, 57.16], [-1.66, 4.76, 56.41], [-5.03, 7.34, 56.41], [-13.05, 0.6, 56.34], [-2.96, 3.75, 56.33], [-1.36, 4.95, 54.78], [-4.72, 7.15, 54.78], [-1.82, 1.16, 54.78], [-5.18, 3.16, 54.78], [-12.95, 1.19, 53.88], [-2.86, 3.14, 53.88], [-2.58, 6.95, 53.66], [-12.67, 5.15, 53.66], [-0.36, 7.02, 52.77], [-3.72, 5.08, 52.77], [-0.68, 3.07, 52.65], [-4.04, 1.27, 52.65], [-2.67, 7.42, 51.2], [-12.76, 4.69, 51.2], [-0.46, 3.53, 51.1], [-3.82, 0.81, 51.1], [-5.06, 7.71, 50.47], [-1.69, 4.39, 50.47], [-0.55, 6.75, 50.31], [-3.91, 5.35, 50.31], [-0.2, 2.27, 50.13], [-3.56, 2.06, 50.13], [-12.48, 5.95, 48.52], [-2.4, 6.16, 48.53], [-5.41, 1.47, 48.35], [-2.04, 2.87, 48.35], [-0.9, 0.51, 48.19], [-4.26, 3.83, 48.19], [-12.22, 4.69, 47.56], [-2.13, 7.41, 47.56], [-3.29, 0.81, 47.46], [-13.38, 3.53, 47.46], [-5.3, 5.13, 45.99], [-1.94, 6.97, 45.99], [-12.32, 1.22, 45.88], [-2.23, 3.11, 45.88], [-3.38, 1.19, 44.99], [-0.02, 3.14, 44.99], [-13.18, 7.02, 44.82], [-3.09, 5.08, 44.82], [-4.24, 7.0, 43.92], [-0.88, 5.11, 43.92], [-4.54, 3.08, 43.81], [-1.17, 1.25, 43.81], [-13.28, 7.42, 42.34], [-3.19, 4.69, 42.34], [-4.34, 3.53, 42.24], [-0.98, 0.81, 42.25], [-2.22, 7.71, 41.62], [-12.31, 4.39, 41.61], [-4.43, 6.75, 41.45], [-1.07, 5.35, 41.45], [-4.08, 2.27, 41.28], [-0.72, 2.06, 41.28], [-2.91, 5.95, 39.67], [-13.01, 6.16, 39.67], [-2.56, 1.47, 39.5], [-12.65, 2.87, 39.5], [-4.78, 0.51, 39.34], [-1.41, 3.83, 39.33], [-2.65, 4.69, 38.7], [-12.75, 7.41, 38.7], [-0.44, 0.81, 38.61], [-3.81, 3.53, 38.61], [-2.44, 5.14, 37.14], [-12.54, 6.94, 37.15], [-2.75, 1.24, 37.01], [-12.84, 3.11, 37.03], [-0.53, 1.2, 36.13], [-3.86, 3.17, 36.11], [-3.61, 7.03, 35.94], [-0.25, 5.06, 35.91], [-1.4, 6.97, 35.08], [-4.76, 5.14, 35.05], [-1.61, 3.15, 35.01], [-5.02, 1.26, 34.93], [-3.6, 7.48, 33.42], [-0.26, 4.5, 33.26], [-1.56, 3.47, 33.38], [-4.8, 0.81, 33.36], [-12.8, 7.37, 33.13], [-2.75, 4.54, 33.03], [-1.47, 6.89, 32.62], [-4.87, 5.26, 32.56], [-1.62, 2.05, 32.62], [-4.64, 2.11, 32.4], [-8.62, 6.27, 56.94], [-11.98, 5.83, 56.93], [-8.47, 0.84, 57.05], [-11.84, 3.49, 57.04], [-10.7, 0.57, 57.16], [-7.34, 3.76, 57.16], [-8.39, 4.76, 56.41], [-11.75, 7.34, 56.41], [-6.32, 0.6, 56.34], [-9.69, 3.75, 56.33], [-8.08, 4.95, 54.78], [-11.45, 7.15, 54.78], [-8.54, 1.16, 54.78], [-11.91, 3.16, 54.78], [-6.22, 1.19, 53.88], [-9.59, 3.14, 53.88], [-9.31, 6.95, 53.66], [-5.95, 5.15, 53.66], [-7.08, 7.02, 52.77], [-10.45, 5.08, 52.77], [-7.4, 3.07, 52.65], [-10.77, 1.27, 52.65], [-9.39, 7.42, 51.2], [-6.03, 4.69, 51.2], [-7.19, 3.53, 51.1], [-10.55, 0.81, 51.1], [-11.79, 7.71, 50.47], [-8.42, 4.39, 50.47], [-7.27, 6.75, 50.31], [-10.64, 5.35, 50.31], [-6.92, 2.27, 50.13], [-10.29, 2.06, 50.13], [-5.75, 5.95, 48.52], [-9.12, 6.16, 48.53], [-12.13, 1.47, 48.35], [-8.77, 2.87, 48.35], [-7.62, 0.51, 48.19], [-10.98, 3.83, 48.19], [-5.49, 4.69, 47.56], [-8.86, 7.41, 47.56], [-10.01, 0.81, 47.46], [-6.65, 3.53, 47.46], [-12.03, 5.13, 45.99], [-8.67, 6.97, 45.99], [-5.6, 1.22, 45.88], [-8.96, 3.11, 45.88], [-10.11, 1.19, 44.99], [-6.75, 3.14, 44.99], [-6.45, 7.02, 44.82], [-9.82, 5.08, 44.82], [-10.97, 7.0, 43.92], [-7.61, 5.11, 43.92], [-11.26, 3.08, 43.81], [-7.9, 1.25, 43.81], [-6.55, 7.42, 42.34], [-9.92, 4.69, 42.34], [-11.07, 3.53, 42.24], [-7.71, 0.81, 42.25], [-8.95, 7.71, 41.62], [-5.58, 4.39, 41.61], [-11.16, 6.75, 41.45], [-7.8, 5.35, 41.45], [-10.81, 2.27, 41.28], [-7.45, 2.06, 41.28], [-9.64, 5.95, 39.67], [-6.28, 6.16, 39.67], [-9.29, 1.47, 39.5], [-5.93, 2.87, 39.5], [-11.51, 0.51, 39.34], [-8.14, 3.83, 39.33], [-9.38, 4.69, 38.7], [-6.02, 7.41, 38.7], [-7.17, 0.81, 38.61], [-10.53, 3.53, 38.61], [-9.15, 5.12, 37.14], [-5.81, 6.99, 37.14], [-9.44, 1.21, 37.03], [-6.11, 3.16, 36.99], [-7.22, 1.26, 36.15], [-10.61, 3.09, 36.15], [-10.32, 6.99, 36.04], [-6.97, 5.11, 35.87], [-8.1, 7.09, 35.11], [-11.44, 5.01, 35.05], [-8.52, 3.22, 34.82], [-11.74, 1.16, 35.05], [-10.39, 7.28, 33.58], [-6.93, 4.67, 33.41], [-8.13, 3.55, 33.24], [-11.61, 0.64, 33.5], [-6.01, 7.64, 32.8], [-9.23, 4.48, 32.43], [-8.26, 7.38, 32.74], [-11.53, 5.08, 32.71], [-7.71, 2.12, 32.59], [-11.3, 1.87, 32.54]], "largest_force_eV_per_A": 0.014}, "notes_on_the_results": {"warnings": ["The joined cell has rearranged, moving an atom of Mg in Mg₂Ge by 1.6 Å, and another search could end elsewhere."]}, "run_times": ["structure search with the learned potential PET-MAD and D3 (318 atoms): 906 s on 16 vCPUs (Intel Xeon).", "r²SCAN+rVV10 potentials and edges of a bulk crystal in our DFT code, 2 runs (3 to 32 atoms): 4 to 19 s each on 16 vCPUs (AMD EPYC, Intel Xeon).", "HSE06 band edges of a bulk crystal in our DFT code (3 atoms): 9 s on 16 vCPUs (AMD EPYC).", "HSE06 band edges of a bulk crystal in our DFT code (32 atoms): 12 s on 60 vCPUs (AMD EPYC).", "r²SCAN+rVV10 relaxation of a slab in our DFT code, 3 runs (126 to 318 atoms): 127 to 1,813 s each on 16 vCPUs (Intel Xeon).", "r²SCAN+rVV10 single point of a slab in our DFT code (318 atoms): 636 s on 60 vCPUs (Intel Xeon).", "r²SCAN+rVV10 single point of a slab in our DFT code, 2 runs (126 to 192 atoms): 126 to 217 s each on 16 vCPUs (Intel Xeon)."]}